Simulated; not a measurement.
{"formula": "Ra2SrPaO6", "space_group": "C2/m", "property": "plasma frequency and Fermi velocity", "method": {"name": "r²SCAN", "program": "The DFT code and BoltzTraP2 26.3.1", "known_error": "In our tests on 28 metals, its plasma frequencies missed the measured ones by 13% in the median and were mostly too high, most of all in the magnets Fe and FeSn, at 1.7 and 2.6 times the measured."}, "notes": ["BoltzTraP2 interpolated the bands from 848 irreducible k-points. The sums over the Fermi surface are at 300 K, without spin–orbit coupling. The plasma frequency is Drude's, unscreened. All electrons are taken to have one mean free path λ, which isn't calculated. Correlations that make electrons heavier are left out.", "In reality an actinide's 5f bands are much changed by spin–orbit coupling and by correlation, which are left out, so these figures are only a rough guide wherever those bands reach the Fermi level.", "These are the figures of the magnetic order that is given, and can change much with that order.", "The remaining notes are on the crystal's structure and ground state.", "Nearly all the compounds of Ra from which the hull is built are copies of like elements' compounds, so a missing competing phase is likelier than usual.", "Few compounds of Pa have been made, so a missing competing phase is likelier than usual.", "Without a U, r²SCAN can turn an insulating oxide or halide with moments into a metal.", "r²SCAN can give a metal moments that are too large, or that the real one lacks, and can choose the wrong order."], "caution": "The crystal's structure or ground state is in some doubt; see the notes after the results.", "structure": {"cell": {"a": 11.101, "b": 6.32, "c": 6.447, "beta": 125.32}, "sites": [["Ra", "4i", 0.2516, 0, 0.762], ["Sr", "2a", 0, 0, 0], ["Pa", "2d", 0, 0.5, 0.5], ["O", "4i", 0.269, 0, 0.3474], ["O", "8j", 0.0491, 0.2668, 0.7814]], "relaxed_in": "r²SCAN", "starting_structure": "a guess, made by putting other elements into another crystal's structure, with its cell estimated from like compounds, by learned potentials and a fit to DFT's volumes"}, "values": {"plasma_frequency_eV": 0.99, "rms_fermi_velocity_1e5_m_per_s": 1.39, "resistivity_times_mean_free_path_1e-16_ohm_m2": 76.2, "lowest_plasma_frequency_eV": 0.93, "highest_plasma_frequency_eV": 1.07, "resistivity_times_mean_free_path_along_best_axis_1e-16_ohm_m2": 63.4, "resistivity_times_mean_free_path_along_worst_axis_1e-16_ohm_m2": 85.0, "spin_polarisation_of_current_percent": -100}, "ground_state": {"method": "r²SCAN", "program": "dft", "energy_above_hull_meV_per_atom": 8, "magnetic_order": "ferromagnetic", "kind_of_order_is_decided_in_this_method": false}, "notes_on_the_results": {"notes": ["The plasma frequency is 1.07 eV at 17° from the normal to the bc plane, 0.96 along b and 0.93 at 17° from c, with a root mean square of 0.99.", "The resistivity times λ is 63.4 × 10⁻¹⁶ Ω m² at 12° from the normal to the bc plane, 84.6 at 12° from c and 85.0 along b, with a harmonic mean of 76.2.", "The mean plasma frequency is 0.01 eV for the majority spin and 0.99 eV for the minority spin, which add in squares. In these sums the two spins have 0.00 and 0.36 states per eV and atom. With one relaxation time, the current's spin polarisation is 100%, in favour of the minority spin.", "The remaining notes are on the crystal's structure and ground state.", "The crystal's relaxation began in space group P2_1/c with 20 atoms in the primitive cell, and ended within 0.03 Å of the higher symmetry of space group C2/m.", "The magnetic order is undecided, since the lowest states are too close to rank with confidence.", "Spin–orbit coupling takes the ground state's density of states at the Fermi level from 0.37 to 0.53 per eV per atom. So large a change may come from a sharp peak, and is then unreliable.", "Spin–orbit coupling takes the ground state's largest spin moment from 0.15 to 0.10 μB."]}, "run_times": {"this_property": ["r²SCAN single point with band energies, 5 runs (10 atoms, 8×8×8 k-mesh, spin-polarised): from 53 s (bands at 848 k-points) to 2.1 min (bands at 320 k-points) on 16 vCPUs, summing to 7.9 min.", "BoltzTraP2, band interpolation and Boltzmann transport, 3 runs (10 atoms, 7 bands): from 4 s (113 irreducible k-points) to 7 s (848 irreducible k-points) on 4 vCPUs (AMD EPYC), summing to 16 s.", "Together these used 2.1 vCPU-hours."]}}